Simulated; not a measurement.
{"formula": "Sr2CmOsO6", "space_group": "P2_1/c", "property": "Bader charges", "method": {"name": "r²SCAN, with Bader's analysis of the density", "program": "our DFT code", "known_error": "In our tests on over 100 crystals, our DFT code's and VASP's mean charges of an element differed by 0.01 e in the median, and by about 0.3 e at most, in perchlorates, where our DFT code's match a calculation with all the electrons."}, "notes": ["A Bader charge is not an oxidation state: in a salt it's usually smaller, and in an alloy it also counts how the atoms share the space.", "Our own script averages the atoms' charges, and gives any maximum of the density on a bond between two like atoms of a non-metal or metalloid to those atoms.", "The values leave out spin–orbit coupling.", "The remaining notes are on the crystal's structure and ground state.", "Nearly all the compounds of Cm from which the hull is built are copies of like elements' compounds, so a missing competing phase is likelier than usual.", "The magnetic orders were compared without spin–orbit coupling, which is strong on Os, and can change which is lowest.", "r²SCAN can choose the wrong magnetic order, or give one to a crystal that really has none."], "caution": "The crystal's structure or ground state is in some doubt; see the notes after the results.", "structure": {"cell": {"a": 5.826, "b": 5.917, "c": 10.085, "beta": 124.8}, "sites": [["Sr", "4e", 0.2612, 0.0415, 0.7507], ["Cm", "2a", 0, 0, 0], ["Os", "2d", 0.5, 0, 0.5], ["O", "4e", 0.1867, 0.0247, 0.2704], ["O", "4e", 0.2728, 0.692, 0.0431], ["O", "4e", 0.3583, 0.2285, 0.0459]], "relaxed_in": "r²SCAN", "starting_structure": "a guess, made by putting other elements into another crystal's structure, with its cell estimated from like compounds, by learned potentials and a fit to DFT's volumes"}, "values": {"mean_charges_e": {"Sr": 1.62, "Cm": 2.06, "Os": 2.32, "O": -1.27}, "mean_basin_volumes_Å3": {"Sr": 16.6, "Cm": 16.4, "Os": 10.8, "O": 13.7}}, "ground_state": {"method": "r²SCAN", "program": "our DFT code", "energy_above_hull_meV_per_atom": 0, "magnetic_order": "ferrimagnetic"}, "notes_on_the_results": {"notes": ["The remaining notes are on the crystal's structure and ground state.", "Without a U, the gap in r²SCAN of a compound with moments on an open d shell can be several times too narrow."]}, "run_times": {"this_property": ["Our DFT code, r²SCAN single point with Bader charges (20 atoms, 140 k-points, spin-polarised): 46 s on 16 vCPUs (Intel Xeon)."]}}